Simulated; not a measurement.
{"formula": "Fr2AgCmBr6", "space_group": "Fm-3m", "property": "orbital make-up of the electronic states", "method": {"name": "r²SCAN+rVV10, with Löwdin's projections of the states", "program": "our DFT code", "known_error": "In our tests on 61 crystals, our DFT code and VASP agreed within 0.05 eV on a centre and 1 point on a share nine times in ten, but another choice of orbitals often changes a share by 10 to 60% of itself, and typically moves a centre by 0.1 eV, or by 0.3 for an early metal's d and 0.7 for a metal's p."}, "notes": ["Our DFT code projects the states on free atoms' orbitals, made orthogonal by Löwdin's method, and our own script averages over energy, so counts and shares are approximate.", "A shell's centre is the mean energy of the middle 80% of its filled states, over all its element's atoms, and its marks are the means around their 10% and 90% points. Its count includes its share of the bonds, so a formally empty shell has one too.", "Energies are from the valence-band top, and states are counted down to −12 eV, or −17 for Cm 6d and Br 4p. A shell may have gaps between its marks, so its centre is a mean and needn't be a level. Weight in a distant band can pull a mark far out, and the centre too.", "In reality the 5f states of Cm are much changed by spin–orbit coupling and by correlation, which are left out, so their figures are only a rough guide.", "The shares of the highest filled and the lowest empty state are means over any states that are degenerate with them. Those within 0.3 eV can differ, since a flatter band nearby can outweigh that state.", "The rest of the states lies in shells that aren't named, such as most elements' outer s, or in no orbital, as between the atoms. Most metals' empty p shells aren't projected on, so their neighbours' counts and shares take in part of that weight.", "The d shell of Cm is wide enough to take in part of the neighbours' states, so its weight in the filled states can be too high.", "These states are calculated without spin–orbit coupling, which would split Br 4p.", "The remaining notes are on the crystal's structure and ground state.", "Nearly all the compounds of Cm and Fr from which the hull is built are copies of like elements' compounds, so a missing competing phase is likelier than usual.", "The gap of a halide in r²SCAN+rVV10 is typically 25 to 35% too narrow, by our tests.", "With spin–orbit coupling a gap in r²SCAN+rVV10 is usually too narrow, so it needn't be nearer the real one than the gap without.", "r²SCAN+rVV10 can choose the wrong magnetic order, or give one to a crystal that really has none."], "caution": "The crystal's structure or ground state is in some doubt; see the notes after the results.", "structure": {"cell": {"a": 11.294}, "sites": [["Fr", "8c", 0.25, 0.25, 0.25], ["Ag", "4a", 0, 0, 0], ["Cm", "4b", 0.5, 0.5, 0.5], ["Br", "24e", 0.2494, 0, 0]], "relaxed_in": "r²SCAN+rVV10", "starting_structure": "a guess, made by putting other elements into another crystal's structure, with its cell estimated from like compounds, by learned potentials and a fit to DFT's volumes"}, "values": {"filled_shells": {"Ag 4d": {"electrons_per_atom": 9.9, "centre_eV": -2.12, "lower_mark_eV": -3.5, "upper_mark_eV": -0.6}, "Cm 6d": {"electrons_per_atom": 1.8, "centre_eV": null, "lower_mark_eV": null, "upper_mark_eV": -1.4}, "Cm 5f": {"electrons_per_atom": 7.2, "centre_eV": -2.33, "lower_mark_eV": -2.9, "upper_mark_eV": -1.4}, "Br 4p": {"electrons_per_atom": 5.5, "centre_eV": -2.03, "lower_mark_eV": -3.5, "upper_mark_eV": -1.0}}, "shares_within_0.3_eV_of_the_valence_band_top_percent": {"Br 4p": 56, "Ag 4d": 35, "Cm 5f": 6, "Cm 6d": 1, "the rest": 3}, "shares_within_0.3_eV_of_the_conduction_band_bottom_percent": {"Cm 5f": 95, "Br 4p": 2, "the rest": 3}, "shares_of_the_highest_filled_state_percent": {"Br 4p": 61, "Ag 4d": 31, "Cm 5f": 6, "the rest": 2}, "shares_of_the_lowest_empty_state_percent": {"Cm 5f": 98, "the rest": 2}}, "ground_state": {"method": "r²SCAN+rVV10", "program": "our DFT code", "energy_above_hull_meV_per_atom": 0, "magnetic_order": "antiferromagnetic", "kind_of_order_is_decided_in_this_method": false}, "notes_on_the_results": {"notes": ["Part of Cm 6d lies far down, among the s bands, which pull its lower mark down to −14.3 eV, and can pull its centre too, which comes out at −4.28 eV, so neither is given as a value.", "The remaining notes are on the crystal's structure and ground state.", "The magnetic order is undecided, since the lowest states are too close to rank with confidence. The spins lie 8.0 Å or more apart and hardly couple, so they would be paramagnetic at all but the lowest temperatures."]}, "run_times": {"this_property": ["Our DFT code, r²SCAN+rVV10 single point with density of states (20 atoms, 48 k-points, 245-point k-mesh for the density of states, spin-polarised): 76 s on 16 vCPUs (Intel Xeon)."]}}